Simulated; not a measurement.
{"material": "Pmn2₁ Cu₂ZnSiS₄(010) on Fm-3m GeTe(111)", "family": "junctions of semiconductors and insulators", "design": {"substrate": "GeTe Fm-3m", "film": "Cu2ZnSiS4", "fit": 1}, "method": "One abrupt interface between two stoichiometric slabs in vacuum, at 0 K, with the film strained to the substrate. Indices are on the axes of each space group's standard setting. Each crystal was relaxed beforehand in r²SCAN+rVV10 in VASP. The learned potential PET-MAD ranked its faces and endings, and with D3 chose the arrangement, and but for magnetic metals and some other magnets set the film's thinning and inner displacements and each slab's far face, which DFT holds as they are. r²SCAN+rVV10 in our DFT code (PAW, 480 eV, dipole correction) relaxed up to 6 Å on each side of the interface, and the same atoms of each slab alone, for up to three pairs of endings. The values are those of the pair with the highest work of separation less the cost of its two cuts, which is the potential's less what the bare slabs gain in DFT. Band edges are those of the unstrained bulk crystals in HSE06, plus any spin–orbit shift from r²SCAN in VASP, lined up by the atoms' potentials in each slab's middle, and followed to the interface along any field there.", "check_against_measurements": {"summary": "The valence offsets were compared with published measurements on 103 pairs, whatever face was measured, and the conduction offsets on 40, many of them derived from measured gaps. They were 0.91 and 0.93 eV off (root mean square). Half of the valence offsets were within 0.38 eV, but 19 missed by over 1 eV, and the worst by 3.9 eV. Sorted afterwards, those with a face that is said to be made neutral by a partly filled plane, or with a warning of a field, did no better than predicting no change, and those with a gap of over 6 eV were about 1.2 eV off. The work and the dipole are unchecked. About a fifth of the library was added after this comparison: most of its magnets, ordered alloys and semimetals, every crystal of over 24 atoms, and those with Pr, Nd or a noble gas.", "properties": {"valence offset": {"bar": "missed, with a mean error in a change of 0.92 eV, against a bar of 0.35 and 1.76 for predicting no change", "least_change_taken_as_resolved": "0.95 eV"}, "conduction offset": {"bar": "missed, with a mean error in a change of 0.70 eV, against a bar of 0.35 and 1.42 for predicting no change", "least_change_taken_as_resolved": "0.95 eV"}}}, "known_limit": "Our DFT code often warns that a k-mesh, which is shifted off Γ, lacks the crystal's symmetry. For 107 bulk crystals with that warning, the HSE06 gaps were within 0.1 eV of VASP's. Its effect on the slabs is untested.", "warnings": ["Spin–orbit coupling may close or invert GeTe's gap, which these edges don't allow for, so they may be out by a few tenths of an eV.", "Nothing tests how far the two crystals would react in time, or whether this interface could be grown. Other faces, endings or oxygen contents can give very different values."], "caution": "Some of these results are doubtful; see the notes after them.", "substrate": {"formula": "GeTe", "space_group": "Fm-3m", "lattice_lengths_A": [5.945, 5.945, 5.945], "face": "(111)", "cells_in_the_ending": 2, "outer_planes_before_relaxing": "Ge, Te₂ at 1.7 Å", "on_the_relaxed_bare_face": "each element's outermost atom lies at a depth of 0.0 Å for Ge and 1.3 Å for Te", "hse06_gap_eV": 0.28, "r2scan_rvv10_gap_without_spin_orbit_coupling_eV": 0.12, "spin_orbit_coupling_included": true, "bare_ionisation_energy_eV": 4.43, "bare_electron_affinity_eV": 4.15}, "film": {"formula": "Cu2ZnSiS4", "space_group": "Pmn2_1", "lattice_lengths_A": [7.283, 6.384, 6.099], "face": "(010)", "cells_in_the_ending": 1, "outer_planes_before_relaxing": "Cu₂S₂, ZnSiS₂ at 1.1 Å", "on_the_relaxed_bare_face": "each element's outermost atom lies at a depth of 0.0 Å for S, 0.6 Å for Cu, 1.1 Å for Si and 1.2 Å for Zn", "note": "The lattice lengths are the unstrained crystal's, and the bare levels the strained film's.", "hse06_gap_eV": 2.7, "r2scan_rvv10_gap_without_spin_orbit_coupling_eV": 1.81, "spin_orbit_coupling_included": true, "bare_ionisation_energy_eV": 5.79, "bare_electron_affinity_eV": 3.09}, "fit": "2 cells of Cu₂ZnSiS₄(010) on 6 of GeTe(111), with [100] along [1-21], in 91.8 Å² and 180 atoms; the film is strained by +3.4% and +0.0% in the plane and −1.1% along its normal", "values": {"valence_offset_eV": -1.31, "conduction_offset_eV": 1.11, "work_of_separation_J_per_m2": 0.37, "shortest_distance_across_A": 2.42, "interface_dipole_eV": 0.05, "alignment": "straddling (type I), with the lower conduction edge in GeTe and the higher valence edge in GeTe"}, "standard_errors": {}, "definitions": {"valence_offset_eV": "The film's valence edge less the substrate's.", "conduction_offset_eV": "The film's conduction edge less the substrate's.", "work_of_separation_J_per_m2": "The energy to part the interface into two relaxed slabs, with the film still strained.", "shortest_distance_across_A": "The shortest distance between an atom of the substrate and one of the film.", "interface_dipole_eV": "How far joining raises the film's levels against the substrate's, from where a common vacuum level puts them."}, "search": ["the learned potential PET-MAD, with D3's dispersion, relaxed 32 placings, and has a work of separation of 0.42 J/m² for this one", "GeTe(111) is made neutral by a partly filled outer plane, and ends, before relaxing and in 2 cells of its face, in Ge, Te₂ at 1.7 Å", "Cu₂ZnSiS₄ ends, before relaxing and in one cell of its face, in Cu₂S₂, ZnSiS₂ at 1.1 Å"], "other_endings": [], "bonding": "shortest distance across 2.42 Å (Cu–Ge, the film's atom first); contacts within 1.17 times their covalent radii and 0.7 Å of both atoms' shortest: Cu–Ge 2.2 per nm² at 2.42–2.47 Å", "structure": {"cell_A": [[0.0, 7.281, 0.0], [-12.611, 0.0, 0.0], [0.0, 0.0, 56.0]], "symbols": "Ge Te Te Ge Ge Te Te Ge Ge Te Te Ge Ge Te Te Ge Ge Te Te Ge Ge Te Te Ge Ge Te Te Ge Ge Te Te Ge Ge Te Te Ge Ge Te Te Ge Ge Te Te Ge Ge Te Te Ge Ge Te Te Ge Ge Te Te Ge Ge Te Te Ge Ge Te Te Ge Ge Te Te Ge Ge Te Te Ge Ge Te Te Ge Ge Te Te Ge Ge Te Te Ge S S Cu Cu S Si Zn S S Zn Si S Cu Cu S S S S Cu Cu S Si Zn S S Zn Si S Cu Cu S S S S Cu Cu S Si Zn S S Zn Si S Cu Cu S S S S Cu Cu S Si Zn S S Zn Si S Cu Cu S S S S Cu Cu S Si Zn S S Zn Si S Cu Cu S S S S Cu Cu S Si Zn S S Zn Si S Cu Cu S S", "substrate_atoms": 84, "positions_from_the_learned_potential_A": [[-6.29, 6.06, 6.67], [-8.39, 4.82, 8.05], [-6.3, 1.15, 8.06], [-8.4, 0.04, 9.6], [-6.3, 3.71, 10.12], [-6.3, 6.01, 11.67], [-8.4, 2.41, 11.58], [-6.31, 1.21, 13.35], [-4.2, 4.85, 13.35], [-8.41, 7.28, 15.07], [-6.31, 3.64, 15.07], [-8.41, 2.43, 16.78], [-6.31, 6.07, 16.78], [-6.31, 1.21, 18.5], [-4.2, 4.85, 18.5], [-6.31, 3.64, 20.21], [-8.41, 7.28, 20.21], [-8.41, 2.43, 21.93], [-6.31, 6.07, 21.93], [-8.41, 4.85, 23.65], [-6.31, 1.21, 23.65], [-6.32, 3.7, 25.32], [-8.45, 0.02, 25.4], [-6.31, 5.97, 26.89], [-8.43, 2.36, 27.43], [-8.46, 4.85, 29.05], [-6.27, 1.28, 28.94], [-6.23, 3.65, 30.26], [-2.09, 6.06, 6.67], [-4.19, 4.82, 8.05], [-2.1, 1.15, 8.06], [-4.2, 0.04, 9.6], [-2.1, 3.71, 10.12], [-2.1, 6.01, 11.67], [-4.2, 2.41, 11.58], [-2.1, 1.21, 13.35], [-0.0, 4.85, 13.35], [-4.2, 7.28, 15.07], [-2.1, 3.64, 15.07], [-4.2, 2.43, 16.78], [-2.1, 6.07, 16.78], [-2.1, 1.21, 18.5], [-0.0, 4.85, 18.5], [-2.1, 3.64, 20.21], [-4.2, 7.28, 20.21], [-4.2, 2.43, 21.93], [-2.1, 6.07, 21.93], [-4.2, 4.85, 23.65], [-2.1, 1.21, 23.65], [-2.09, 3.69, 25.3], [-4.21, 7.28, 25.4], [-2.2, 5.96, 26.9], [-4.22, 2.42, 27.36], [-4.13, 5.04, 28.7], [-2.14, 1.26, 28.91], [-2.32, 3.62, 30.22], [-10.49, 6.06, 6.67], [-12.6, 4.82, 8.05], [-10.5, 1.15, 8.06], [-12.6, 0.04, 9.6], [-10.5, 3.71, 10.12], [-10.51, 6.01, 11.67], [-12.61, 2.41, 11.58], [-10.51, 1.21, 13.35], [-8.41, 4.85, 13.35], [0.0, 7.28, 15.07], [-10.51, 3.64, 15.07], [0.0, 2.43, 16.78], [-10.51, 6.07, 16.78], [-10.51, 1.21, 18.5], [-8.41, 4.85, 18.5], [-10.51, 3.64, 20.21], [0.0, 7.28, 20.21], [0.0, 2.43, 21.93], [-10.51, 6.07, 21.93], [0.0, 4.85, 23.65], [-10.51, 1.21, 23.65], [-10.5, 3.69, 25.31], [-12.54, 0.05, 25.34], [-10.52, 5.99, 26.86], [-0.0, 2.35, 27.4], [-0.02, 4.8, 29.17], [-10.54, 1.2, 28.96], [-10.49, 3.49, 30.38], [-4.04, 6.51, 49.32], [-4.04, 3.06, 49.33], [-6.15, 6.56, 48.68], [-6.14, 3.0, 48.68], [-7.46, 4.78, 48.39], [-3.34, 4.78, 48.28], [-3.35, 1.14, 48.15], [-7.23, 1.14, 48.07], [-4.04, 4.78, 46.24], [-6.42, 4.78, 46.25], [-6.45, 1.14, 46.07], [-4.29, 1.14, 46.0], [-9.52, 6.58, 45.11], [-9.52, 2.97, 45.11], [-7.23, 6.68, 45.07], [-7.22, 2.88, 45.06], [-4.08, 6.5, 42.97], [-4.08, 3.05, 42.97], [-6.39, 6.61, 42.92], [-6.38, 2.94, 42.92], [-7.45, 4.78, 42.01], [-3.31, 4.78, 41.93], [-3.31, 1.14, 41.81], [-7.23, 1.14, 41.78], [-4.08, 4.78, 39.93], [-6.47, 4.78, 39.9], [-6.46, 1.14, 39.79], [-4.3, 1.14, 39.71], [-9.54, 6.58, 38.79], [-9.54, 2.97, 38.79], [-7.23, 6.69, 38.75], [-7.23, 2.86, 38.75], [-4.06, 6.53, 36.62], [-4.06, 3.05, 36.62], [-6.35, 6.6, 36.62], [-6.35, 2.94, 36.62], [-7.44, 4.78, 35.73], [-3.3, 4.79, 35.61], [-3.27, 1.15, 35.42], [-7.16, 1.13, 35.47], [-4.08, 4.83, 33.6], [-6.48, 4.83, 33.62], [-6.48, 1.13, 33.44], [-4.29, 1.29, 33.25], [-9.26, 6.65, 32.97], [-9.65, 3.02, 32.6], [-7.15, 6.7, 32.35], [-7.39, 2.89, 32.54], [-10.35, 6.51, 49.32], [-10.34, 3.06, 49.33], [-12.45, 6.56, 48.68], [-12.45, 3.0, 48.68], [-1.15, 4.78, 48.39], [-9.64, 4.78, 48.28], [-9.65, 1.14, 48.15], [-0.93, 1.14, 48.07], [-10.35, 4.78, 46.24], [-0.11, 4.78, 46.25], [-0.14, 1.14, 46.07], [-10.6, 1.14, 46.0], [-3.22, 6.58, 45.11], [-3.21, 2.97, 45.11], [-0.92, 6.68, 45.07], [-0.92, 2.88, 45.06], [-10.38, 6.5, 42.97], [-10.38, 3.05, 42.97], [-0.08, 6.61, 42.92], [-0.08, 2.94, 42.92], [-1.15, 4.78, 42.01], [-9.61, 4.78, 41.93], [-9.62, 1.14, 41.81], [-0.92, 1.14, 41.78], [-10.38, 4.78, 39.93], [-0.16, 4.78, 39.9], [-0.15, 1.14, 39.79], [-10.6, 1.14, 39.71], [-3.24, 6.58, 38.79], [-3.23, 2.97, 38.79], [-0.92, 6.69, 38.75], [-0.92, 2.86, 38.75], [-10.37, 6.52, 36.67], [-10.37, 3.04, 36.65], [-0.05, 6.58, 36.62], [-0.05, 2.94, 36.62], [-1.14, 4.76, 35.72], [-9.6, 4.79, 35.66], [-9.54, 1.13, 35.5], [-0.89, 1.12, 35.52], [-10.38, 4.85, 33.68], [-0.16, 4.84, 33.62], [-0.14, 1.08, 33.52], [-10.58, 1.13, 33.39], [-3.05, 6.73, 32.99], [-3.0, 3.11, 32.58], [-0.9, 6.71, 32.41], [-0.74, 2.85, 32.5]], "relaxed_positions_A": [[-6.29, 6.06, 6.67], [-8.39, 4.82, 8.05], [-6.3, 1.15, 8.06], [-8.4, 0.04, 9.6], [-6.3, 3.71, 10.12], [-6.3, 6.01, 11.67], [-8.4, 2.41, 11.58], [-6.31, 1.21, 13.35], [-4.2, 4.85, 13.35], [-8.41, 7.28, 15.07], [-6.31, 3.64, 15.07], [-8.41, 2.43, 16.78], [-6.31, 6.07, 16.78], [-6.31, 1.21, 18.5], [-4.2, 4.85, 18.5], [-6.31, 3.64, 20.21], [-8.41, 7.28, 20.21], [-8.41, 2.43, 21.93], [-6.31, 6.07, 21.93], [-8.41, 4.85, 23.65], [-6.31, 1.21, 23.65], [-6.33, 3.68, 25.33], [-8.44, 0.03, 25.39], [-6.33, 6.01, 26.85], [-8.42, 2.36, 27.37], [-8.43, 4.86, 28.98], [-6.28, 1.26, 28.88], [-6.2, 3.65, 30.14], [-2.09, 6.06, 6.67], [-4.19, 4.82, 8.05], [-2.1, 1.15, 8.06], [-4.2, 0.04, 9.6], [-2.1, 3.71, 10.12], [-2.1, 6.01, 11.67], [-4.2, 2.41, 11.58], [-2.1, 1.21, 13.35], [0.0, 4.85, 13.35], [-4.2, 7.28, 15.07], [-2.1, 3.64, 15.07], [-4.2, 2.43, 16.78], [-2.1, 6.07, 16.78], [-2.1, 1.21, 18.5], [0.0, 4.85, 18.5], [-2.1, 3.64, 20.21], [-4.2, 7.28, 20.21], [-4.2, 2.43, 21.93], [-2.1, 6.07, 21.93], [-4.2, 4.85, 23.65], [-2.1, 1.21, 23.65], [-2.06, 3.67, 25.31], [-4.2, 7.31, 25.38], [-2.18, 6.0, 26.86], [-4.22, 2.4, 27.29], [-4.16, 5.05, 28.63], [-2.15, 1.24, 28.86], [-2.37, 3.61, 30.11], [-10.49, 6.06, 6.67], [-12.6, 4.82, 8.05], [-10.5, 1.15, 8.06], [-12.6, 0.04, 9.6], [-10.5, 3.71, 10.12], [-10.51, 6.01, 11.67], [-12.61, 2.41, 11.58], [-10.51, 1.21, 13.35], [-8.41, 4.85, 13.35], [0.0, 7.28, 15.07], [-10.51, 3.64, 15.07], [0.0, 2.43, 16.78], [-10.51, 6.07, 16.78], [-10.51, 1.21, 18.5], [-8.41, 4.85, 18.5], [-10.51, 3.64, 20.21], [0.0, 7.28, 20.21], [0.0, 2.43, 21.93], [-10.51, 6.07, 21.93], [0.0, 4.85, 23.65], [-10.51, 1.21, 23.65], [-10.51, 3.67, 25.34], [-12.56, 0.04, 25.38], [-10.51, 6.02, 26.84], [-0.01, 2.35, 27.38], [-0.03, 4.78, 29.11], [-10.51, 1.17, 28.9], [-10.47, 3.47, 30.27], [-4.02, 6.52, 49.31], [-4.02, 3.07, 49.31], [-6.13, 6.57, 48.67], [-6.12, 3.01, 48.67], [-7.44, 4.79, 48.37], [-3.32, 4.79, 48.27], [-3.33, 1.15, 48.13], [-7.21, 1.15, 48.06], [-4.02, 4.79, 46.22], [-6.4, 4.79, 46.24], [-6.43, 1.15, 46.06], [-4.27, 1.15, 45.98], [-9.5, 6.59, 45.09], [-9.5, 2.98, 45.1], [-7.21, 6.69, 45.05], [-7.2, 2.89, 45.05], [-4.06, 6.51, 42.95], [-4.05, 3.06, 42.95], [-6.37, 6.62, 42.91], [-6.36, 2.95, 42.91], [-7.43, 4.79, 42.0], [-3.29, 4.79, 41.91], [-3.29, 1.15, 41.8], [-7.21, 1.15, 41.77], [-4.06, 4.79, 39.92], [-6.45, 4.79, 39.89], [-6.44, 1.15, 39.77], [-4.28, 1.15, 39.69], [-9.52, 6.59, 38.78], [-9.52, 2.98, 38.78], [-7.21, 6.7, 38.74], [-7.21, 2.87, 38.73], [-4.05, 6.54, 36.61], [-4.05, 3.05, 36.61], [-6.33, 6.61, 36.6], [-6.34, 2.95, 36.59], [-7.42, 4.78, 35.7], [-3.29, 4.79, 35.59], [-3.26, 1.16, 35.39], [-7.15, 1.14, 35.45], [-4.06, 4.82, 33.57], [-6.48, 4.82, 33.57], [-6.48, 1.14, 33.41], [-4.29, 1.31, 33.24], [-9.28, 6.65, 32.92], [-9.65, 3.02, 32.49], [-7.15, 6.7, 32.33], [-7.37, 2.89, 32.5], [-10.32, 6.52, 49.31], [-10.32, 3.07, 49.31], [-12.43, 6.57, 48.67], [-12.43, 3.01, 48.67], [-1.13, 4.79, 48.37], [-9.62, 4.79, 48.27], [-9.63, 1.15, 48.13], [-0.91, 1.15, 48.06], [-10.33, 4.79, 46.22], [-0.09, 4.79, 46.24], [-0.12, 1.15, 46.06], [-10.58, 1.15, 45.98], [-3.19, 6.59, 45.09], [-3.19, 2.98, 45.1], [-0.9, 6.69, 45.05], [-0.9, 2.89, 45.05], [-10.36, 6.51, 42.95], [-10.36, 3.06, 42.95], [-0.06, 6.62, 42.91], [-0.06, 2.95, 42.91], [-1.13, 4.79, 42.0], [-9.59, 4.79, 41.91], [-9.6, 1.15, 41.8], [-0.9, 1.15, 41.77], [-10.36, 4.79, 39.92], [-0.14, 4.79, 39.89], [-0.13, 1.15, 39.77], [-10.58, 1.15, 39.69], [-3.22, 6.59, 38.78], [-3.21, 2.98, 38.78], [-0.9, 6.7, 38.74], [-0.9, 2.87, 38.73], [-10.36, 6.53, 36.65], [-10.35, 3.04, 36.63], [-0.04, 6.59, 36.61], [-0.03, 2.95, 36.6], [-1.13, 4.77, 35.7], [-9.59, 4.79, 35.64], [-9.53, 1.14, 35.47], [-0.88, 1.13, 35.5], [-10.37, 4.84, 33.64], [-0.15, 4.83, 33.6], [-0.14, 1.09, 33.49], [-10.57, 1.14, 33.37], [-3.06, 6.75, 32.95], [-3.0, 3.12, 32.45], [-0.9, 6.7, 32.41], [-0.74, 2.85, 32.48]], "largest_force_eV_per_A": 0.045}, "notes_on_the_results": {"warnings": ["GeTe's bare levels, and so the dipole, are those of its partly filled plane, and may be far from a real surface's. So may the line-up, where the crystals hardly bond."]}, "run_times": ["structure search with the learned potential PET-MAD and D3 (180 atoms): 241 s on 16 vCPUs (Intel Xeon).", "r²SCAN+rVV10 potentials and edges of a bulk crystal in our DFT code, 2 runs (2 to 16 atoms): 3 to 27 s each on 16 vCPUs (AMD EPYC).", "HSE06 band edges of a bulk crystal in our DFT code, 2 runs (2 to 16 atoms): 5 to 15 s each on 16 vCPUs (AMD EPYC).", "r²SCAN+rVV10 relaxation of a slab in our DFT code, 3 runs (84 to 180 atoms): 69 to 650 s each on 16 vCPUs (AMD EPYC, Intel Xeon).", "r²SCAN+rVV10 single point of a slab in our DFT code, 3 runs (84 to 180 atoms): 55 to 399 s each on 16 vCPUs (AMD EPYC)."]}